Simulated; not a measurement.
{"series": "Reactions of Rh(acac) in the gas: oxidative addition", "what_changes": "the other molecule", "about": "These values are gathered from the members' own records, and the series may have further members that aren't given here. A pair of members is compared in the methods that have both. The methods disagree on it if two put it in opposite orders, each by more than any stated margin, and it's otherwise too close to tell if one is within that margin. Signs are counted likewise. A percentage is null where the mean size is within the margin. Agreement between methods doesn't show that they're right.", "quantities": [{"quantity": "the reaction's enthalpy at 298 K, in kJ/mol", "methods_and_checks": ["Single points in def2-TZVPD in PySCF, on ωB97X-D3(BJ) structures (or in a few cases ωB97X-V's) that the learned potential OrbMol-v2 proposed, with harmonic thermal terms. Each is one reaction of free molecules in the gas, which was listed by rule, and the pair may react faster in another way. Against measurements on small molecules, ωB97M-V missed three of our five marks. Its reaction enthalpies are off by 7 kJ/mol on average (8%) in 27 cases with no transition metal, which passed, and by 20 (24%) in 14 with one, which missed. Its 16 rates of abstraction are off threefold on average, which passed. Its 12 other rates are off twentyfold, and their changes between like cases by 106%, which missed. The worst are its only two of transition metals: Ti(NMe2)4 with NH3 is ten million times too slow, for no known reason, and Fe(CO)4 with H2, which changes spin, 20,000 times too fast. Its 20 activation energies are off by 7 kJ/mol (42%), which missed. In that order CCSD(T), which lacks that Ti case, is off by 6%, 16%, elevenfold, eightfold and 21%. Four more cases have no calculated rate. Nearly all the rates are of silanes and germanes, and none is of Mo, W, Ru, Rh or Ir, nor of an exchange between centres, a silylation, an addition to an oxo or a transfer of O."], "members": [{"note": "Its own record has doubts.", "ωB97M-V": -89.6, "PW6B95-D3(BJ)": -99.7, "PBE0-D3(BJ)": -103.3, "r²SCAN-D4": -159.0}, {"note": "Its own record has doubts.", "ωB97M-V": -21.4, "PW6B95-D3(BJ)": -25.6, "PBE0-D3(BJ)": -34.4, "r²SCAN-D4": -75.0}, {"note": "Its own record has doubts.", "ωB97M-V": -297.9, "PW6B95-D3(BJ)": -318.5, "PBE0-D3(BJ)": -328.3, "r²SCAN-D4": -397.9}, {"note": "Its own record has doubts.", "ωB97M-V": -136.4, "PW6B95-D3(BJ)": -147.6, "PBE0-D3(BJ)": -154.1, "r²SCAN-D4": -189.1}, {"note": "Its own record has doubts.", "ωB97M-V": -64.7, "PW6B95-D3(BJ)": -65.9, "PBE0-D3(BJ)": -72.5, "r²SCAN-D4": -110.4}, {"note": "Its own record has doubts.", "ωB97M-V": -55.6, "PW6B95-D3(BJ)": -63.2, "PBE0-D3(BJ)": -65.1, "r²SCAN-D4": -118.5}, {"note": "Its own record has doubts.", "ωB97M-V": -129.1, "PW6B95-D3(BJ)": -145.1, "PBE0-D3(BJ)": -152.9, "r²SCAN-D4": -203.6}, {"note": "Its own record has doubts.", "ωB97M-V": -163.1, "PW6B95-D3(BJ)": -174.9, "PBE0-D3(BJ)": -179.9, "r²SCAN-D4": -225.1}, {"note": "Its own record has doubts.", "ωB97M-V": -144.6, "PW6B95-D3(BJ)": -155.1, "PBE0-D3(BJ)": -159.4, "r²SCAN-D4": -206.2}, {"note": "Its own record has doubts.", "ωB97M-V": -76.9, "PW6B95-D3(BJ)": -83.9, "PBE0-D3(BJ)": -83.2, "r²SCAN-D4": -137.9}, {"note": "Its own record has doubts.", "ωB97M-V": -174.1, "PW6B95-D3(BJ)": -188.7, "PBE0-D3(BJ)": -194.8, "r²SCAN-D4": -239.2}, {"note": "Its own record has doubts.", "ωB97M-V": -234.4, "PW6B95-D3(BJ)": -250.2, "PBE0-D3(BJ)": -256.7, "r²SCAN-D4": -326.6}, {"note": "Its own record has doubts.", "ωB97M-V": -58.4, "PW6B95-D3(BJ)": -69.0, "PBE0-D3(BJ)": -73.7, "r²SCAN-D4": -126.1}, {"note": "Its own record has doubts.", "ωB97M-V": -218.7, "PW6B95-D3(BJ)": -229.1, "PBE0-D3(BJ)": -232.4, "r²SCAN-D4": -281.0}, {"note": "Its own record has doubts.", "ωB97M-V": -139.6, "PW6B95-D3(BJ)": -156.0, "PBE0-D3(BJ)": -156.2, "r²SCAN-D4": -202.4}, {"note": "Its own record has doubts.", "ωB97M-V": -194.8, "PW6B95-D3(BJ)": -210.2, "PBE0-D3(BJ)": -214.9, "r²SCAN-D4": -256.3}, {"note": "Its own record has doubts.", "ωB97M-V": -180.1, "PW6B95-D3(BJ)": -193.2, "PBE0-D3(BJ)": -198.9, "r²SCAN-D4": -235.5}, {"note": "Its own record has doubts.", "ωB97M-V": -191.6, "PW6B95-D3(BJ)": -207.7, "PBE0-D3(BJ)": -212.6, "r²SCAN-D4": -253.2}]}, {"quantity": "the enthalpy of the fastest path's highest saddle over the free reactants at 298 K, in kJ/mol", "methods_and_checks": ["Single points in def2-TZVPD in PySCF, on ωB97X-D3(BJ) structures (or in a few cases ωB97X-V's) that the learned potential OrbMol-v2 proposed, with harmonic thermal terms. Each is one reaction of free molecules in the gas, which was listed by rule, and the pair may react faster in another way. Against measurements on small molecules, ωB97M-V missed three of our five marks. Its reaction enthalpies are off by 7 kJ/mol on average (8%) in 27 cases with no transition metal, which passed, and by 20 (24%) in 14 with one, which missed. Its 16 rates of abstraction are off threefold on average, which passed. Its 12 other rates are off twentyfold, and their changes between like cases by 106%, which missed. The worst are its only two of transition metals: Ti(NMe2)4 with NH3 is ten million times too slow, for no known reason, and Fe(CO)4 with H2, which changes spin, 20,000 times too fast. Its 20 activation energies are off by 7 kJ/mol (42%), which missed. In that order CCSD(T), which lacks that Ti case, is off by 6%, 16%, elevenfold, eightfold and 21%. Four more cases have no calculated rate. Nearly all the rates are of silanes and germanes, and none is of Mo, W, Ru, Rh or Ir, nor of an exchange between centres, a silylation, an addition to an oxo or a transfer of O."], "members": [{"member": "Rh(acac) + CH3OH → RhH(CH3O)(acac) (acac is acetylacetonate, C5H7O2) (Rh(acac) as a triplet)", "note": "Its own record has doubts.", "ωB97M-V": -4.3, "PW6B95-D3(BJ)": -18.4, "PBE0-D3(BJ)": -21.6, "r²SCAN-D4": -73.6}, {"member": "Rh(acac) + CH4 → RhH(acac)(CH3) (acac is acetylacetonate, C5H7O2) (Rh(acac) as a triplet)", "note": "Its own record has doubts.", "ωB97M-V": -10.9, "PW6B95-D3(BJ)": -16.4, "PBE0-D3(BJ)": -25.6, "r²SCAN-D4": -59.7}, {"member": "Rh(acac) + H2 → RhH2(acac) (acac is acetylacetonate, C5H7O2) (Rh(acac) as a triplet)", "note": "Its own record has doubts.", "ωB97M-V": -51.0, "PW6B95-D3(BJ)": -54.7, "PBE0-D3(BJ)": -66.1, "r²SCAN-D4": -95.8}, {"member": "Rh(acac) + H2O → RhH(acac)(OH) (acac is acetylacetonate, C5H7O2) (Rh(acac) as a triplet)", "note": "Its own record has doubts.", "ωB97M-V": 7.3, "PW6B95-D3(BJ)": -3.8, "PBE0-D3(BJ)": -6.8, "r²SCAN-D4": -55.3}, {"member": "Rh(acac) + H2S → RhH(acac)(SH) (acac is acetylacetonate, C5H7O2) (Rh(acac) as a triplet)", "note": "Its own record has doubts.", "ωB97M-V": -96.7, "PW6B95-D3(BJ)": -113.7, "PBE0-D3(BJ)": -122.1, "r²SCAN-D4": -162.7}, {"member": "Rh(acac) + HF → RhH(acac)F (acac is acetylacetonate, C5H7O2) (Rh(acac) as a triplet)", "note": "Its own record has doubts.", "ωB97M-V": 3.3, "PW6B95-D3(BJ)": -7.5, "PBE0-D3(BJ)": -8.3, "r²SCAN-D4": -59.2}, {"member": "Rh(acac) + N2H4 → Rh(acac)(NH2)2 (acac is acetylacetonate, C5H7O2) (Rh(acac) as a triplet) (Rh(acac)(NH2)2 as a triplet)", "note": "Its own record has doubts.", "ωB97M-V": 20.1, "PW6B95-D3(BJ)": 5.0, "PBE0-D3(BJ)": 2.5, "r²SCAN-D4": -48.0}, {"member": "Rh(acac) + NH3 → RhH(acac)(NH2) (acac is acetylacetonate, C5H7O2) (Rh(acac) as a triplet)", "note": "Its own record has doubts.", "ωB97M-V": 3.0, "PW6B95-D3(BJ)": -6.4, "PBE0-D3(BJ)": -12.2, "r²SCAN-D4": -53.7}, {"member": "Rh(acac) + SiH2Cl2 → Rh(SiH2Cl)(acac)Cl (acac is acetylacetonate, C5H7O2) (Rh(acac) as a triplet)", "note": "Its own record has doubts.", "ωB97M-V": -135.5, "PW6B95-D3(BJ)": -154.6, "PBE0-D3(BJ)": -153.3, "r²SCAN-D4": -195.6}], "agreement": {"margin": 4.0, "all methods": {"on_each_member's_sign": {"agree": 5, "disagree": 2, "too_close_to_tell": 2}, "on_each_pair's_order": {"agree": 31, "disagree": 1, "too_close_to_tell": 4}}, "PW6B95-D3(BJ) against ωB97M-V": {"on_each_member's_sign": {"agree": 6, "disagree": 0, "too_close_to_tell": 3}, "on_each_pair's_order": {"agree": 32, "disagree": 0, "too_close_to_tell": 4}, "mean_difference": -11.8, "mean_absolute_difference_as_percent_of_the_mean_size": 31.9, "mean_absolute_difference_in_changes_between_members_as_percent_of_their_mean_size": 10.5}, "PBE0-D3(BJ) against ωB97M-V": {"on_each_member's_sign": {"agree": 5, "disagree": 1, "too_close_to_tell": 3}, "on_each_pair's_order": {"agree": 33, "disagree": 0, "too_close_to_tell": 3}, "mean_difference": -16.5, "mean_absolute_difference_as_percent_of_the_mean_size": 44.8, "mean_absolute_difference_in_changes_between_members_as_percent_of_their_mean_size": 7.0}, "r²SCAN-D4 against ωB97M-V": {"on_each_member's_sign": {"agree": 5, "disagree": 2, "too_close_to_tell": 2}, "on_each_pair's_order": {"agree": 31, "disagree": 1, "too_close_to_tell": 4}, "mean_difference": -59.9, "mean_absolute_difference_as_percent_of_the_mean_size": 162.3, "mean_absolute_difference_in_changes_between_members_as_percent_of_their_mean_size": 16.7}}}]}